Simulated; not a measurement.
{"formula": "Sc2IrSi", "space_group": "Amm2", "property": "Bader charges", "method": {"name": "r²SCAN, with Bader's analysis of the density", "program": "our DFT code", "known_error": "In our tests on over 100 crystals, our DFT code's and VASP's mean charges of an element differed by 0.01 e in the median, and by about 0.3 e at most, in perchlorates, where our DFT code's match a calculation with all the electrons."}, "notes": ["A Bader charge is not an oxidation state: in a salt it's usually smaller, and in an alloy it also counts how the atoms share the space.", "Our own script averages the atoms' charges, and gives any maximum of the density on a bond between two like atoms of a non-metal or metalloid to those atoms.", "Electrons between the atoms, as in an electride, count as an atom's unless the density has a maximum there.", "The values leave out spin–orbit coupling."], "values": {"mean_charges_e": {"Sc": 1.58, "Ir": -2.38, "Si": -0.78}, "mean_basin_volumes_Å3": {"Sc": 11.3, "Ir": 29.6, "Si": 22.0}}, "structure": {"cell": {"a": 3.755, "b": 3.92, "c": 10.072}, "sites": [["Sc", "2a", 0, 0, 0], ["Sc", "2b", 0.5, 0, 0.2857], ["Ir", "2a", 0, 0, 0.7242], ["Si", "2b", 0.5, 0, 0.5724]], "relaxed_in": "r²SCAN", "starting_structure": "a guess, made by putting other elements into a known structure and scaling its cell"}, "ground_state": {"method": "r²SCAN", "program": "our DFT code", "energy_above_hull_meV_per_atom": 109, "magnetic_order": "none"}, "run_times": {"this_property": ["Our DFT code, r²SCAN single point with Bader charges (4 atoms, 2,880 k-points): 38 s on 4 vCPUs (AMD EPYC)."]}}